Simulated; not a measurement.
{"formula": "Al4GeS4", "space_group": "Pa-3", "property": "elastic stiffness", "method": {"name": "r²SCAN, from the stresses under strains of about 1% with the atoms relaxed, at 0 K", "program": "dft", "known_error": "In our tests of r²SCAN on semiconductors and insulators without moments, the bulk modulus was typically 6% from the measured one (167 crystals), and the shear modulus 4%, mostly too high (57)."}, "notes": ["The constants are the independent ones, in Voigt's notation.", "The first three moduli are a polycrystal's, as Hill's means of Reuss's and Voigt's bounds, and they give the sound speeds and the Debye temperature. The hydrostatic bulk modulus is a single crystal's, in the limit of zero pressure. The minimum conductivity is Cahill's estimate of what vibrations alone would carry in the same solid fully disordered, at high temperature, and isn't the crystal's.", "An elastically stable crystal can still have unstable vibrations.", "The remaining notes are on the crystal's structure and ground state.", "The gap in r²SCAN is typically 20 to 30% too narrow, by our tests."], "values": {"bulk_modulus_GPa": 42.5, "shear_modulus_GPa": 33.4, "young_modulus_GPa": 79.4, "poisson_ratio": 0.19, "elastically_stable": true, "elastic_constants_GPa": {"C11": 79.0, "C12": 24.3, "C44": 38.1}, "density_g_per_cm3": 2.68, "hydrostatic_bulk_modulus_GPa": 42.5, "bulk_modulus_bounds_GPa": [42.5, 42.5], "shear_modulus_bounds_GPa": [33.0, 33.8], "universal_anisotropy_index": 0.13, "bulk_over_shear_modulus": 1.27, "young_moduli_along_x_y_z_GPa": [67.6, 67.6, 67.6], "linear_compressibilities_along_x_y_z_per_TPa": [7.84, 7.84, 7.84], "longitudinal_sound_speed_km_per_s": 5.7, "transverse_sound_speed_km_per_s": 3.53, "mean_sound_speed_km_per_s": 3.89, "debye_temperature_K": 418, "minimum_lattice_thermal_conductivity_W_per_m_K": 0.92}, "structure": {"cell": {"a": 11.526}, "sites": [["Al", "8c", 0.2213, 0.2213, 0.2213], ["Al", "24d", 0.0384, 0.5691, 0.7227], ["Ge", "8c", 0.0982, 0.0982, 0.0982], ["S", "8c", 0.4158, 0.4158, 0.4158], ["S", "24d", 0.0883, 0.7492, 0.159]], "relaxed_in": "r²SCAN", "starting_structure": "a guess, made by putting other elements into another crystal's structure, and relaxing or resizing it with learned potentials"}, "ground_state": {"method": "r²SCAN", "program": "dft", "energy_above_hull_meV_per_atom": 0, "magnetic_order": "none"}, "run_times": {"this_property": ["r²SCAN relaxation in a fixed cell for the elastic constants (72 atoms, 3×3×3 k-mesh, 4 steps): 5 s on one H100 GPU.", "r²SCAN relaxation in a fixed cell for the elastic constants (72 atoms, 3×3×3 k-mesh, 5 steps): 48 s on 16 vCPUs (AMD EPYC).", "r²SCAN relaxation in a fixed cell for the elastic constants (72 atoms, 3×3×3 k-mesh, 1 step): 62 s on 4 vCPUs (Intel Xeon Platinum 8488C).", "Together these used 17 vCPU-minutes and 5 s of an H100."]}}